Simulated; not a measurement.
{"formula": "BaSi2As2", "space_group": "P4_2mc", "property": "lattice thermal conductivity", "of": {"temperature_K": 300}, "method": {"name": "the phonons' Boltzmann equation with three-phonon, four-phonon and isotope scattering, and wave-like tunnelling between branches, on forces from r²SCAN+rVV10", "program": "The DFT code, phono3py 4.13 and FourPhonon 1.3, with our own scripts for the force constants", "known_error": "In our test of r²SCAN near 300 K on 44 crystals that are bonded in three dimensions, it lay typically 13% above single crystals' measured values and 50% above polycrystals', and one in ten was off by a factor of 2."}, "notes": ["The crystal is taken as perfectly ordered, and any mixing of its elements on one kind of site, as in a solid solution, would usually lower the conductivity, and greatly if their masses differ widely.", "The conductivity is a mean over directions, for the perfect lattice as it is at 0 K, whether or not that survives to this temperature.", "The force constants were fitted to the forces in 70 randomly displaced supercells, with Born charges found by perturbation theory with r²SCAN.", "The strongest bonds set the cubic forces' share, which says little of a loosely held atom.", "The carriers' medians are weighted by the heat that each mode carries, and that of the free path needn't be the product of the other two. These medians follow whichever modes still carry the heat, so more scattering can raise them.", "Branches are counted from the lowest at each wavevector.", "The phonons' mesh has 343 wavevectors, and a listed mode's share of the heat is that of all its equivalent wavevectors together. The modes nearest Γ also stand for the longer waves that the mesh misses, so their shares, and those of the lowest frequencies, depend on the mesh.", "Tunnelling between branches is in the conductivity, and is left out of the shares of the heat and of the medians.", "An element's sites are numbered in the order in which the structure lists them.", "Wavevectors q are in the reciprocal axes of the conventional cell."], "caution": "The crystal's structure or ground state is in some doubt; see the notes after the results.", "values": {"conductivity_W_per_m_K": 2.7, "conductivity_by_axis_W_per_m_K": {"a": 2.7, "b": 2.7, "c": 2.6}, "isotopically_pure_conductivity_W_per_m_K": 2.7, "conductivity_in_100_nm_grains_W_per_m_K": 1.4, "conductivity_by_axis_within_one_100_nm_grain_W_per_m_K": {"a": 1.5, "b": 1.5, "c": 1.2}, "frequency_below_which_heat_is_carried_in_100_nm_grains_cm-1": {"50%": 48, "90%": 177}, "percent_of_heat_by_the_lowest_three_branches_in_100_nm_grains": 55, "lattice_thermal_diffusivity_mm2_per_s": 1.8, "isochoric_heat_capacity_MJ_per_m3_K": 1.5, "heat_carriers": {"median_free_path_nm": 72, "median_speed_km_per_s": 2.6, "median_lifetime_ps": 28, "percent_of_heat_capacity_that_carries_half_the_heat": 0.26}, "frequency_below_which_heat_is_carried_cm-1": {"50%": 31, "90%": 107}, "percent_of_heat_by_frequency_cm-1": {"0 to 40": 60, "40 to 60": 19, "60 to 80": 4, "80 to 100": 5, "100 to 120": 3, "120 to 140": 2, "140 to 160": 1, "160 to 180": 1, "180 to 200": 1, "over 200": 4}, "percent_of_heat_by_branch": {"1": 14, "2": 33, "3": 29, "4": 0, "5": 3, "6": 2, "7 to 60": 20}, "modes_that_carry_the_most_heat": [{"branch": 2, "at": "q = (1/7, 0, 1/7)", "equivalent_wavevectors": 8, "frequency_cm-1": 23, "speed_km_per_s": 2.6, "lifetime_ps": 180, "percent_of_heat": 14.3}, {"branch": 3, "at": "q = (1/7, 0, 0)", "equivalent_wavevectors": 4, "frequency_cm-1": 31, "speed_km_per_s": 4.8, "lifetime_ps": 74, "percent_of_heat": 12.4}, {"branch": 3, "at": "q = (0, 0, 1/7)", "equivalent_wavevectors": 2, "frequency_cm-1": 27, "speed_km_per_s": 4.6, "lifetime_ps": 120, "percent_of_heat": 8.1}, {"branch": 2, "at": "q = (1/7, 1/7, 0)", "equivalent_wavevectors": 4, "frequency_cm-1": 27, "speed_km_per_s": 2.8, "lifetime_ps": 98, "percent_of_heat": 4.6}, {"branch": 3, "at": "q = (1/7, 0, 1/7)", "equivalent_wavevectors": 8, "frequency_cm-1": 41, "speed_km_per_s": 4.4, "lifetime_ps": 16, "percent_of_heat": 3.8}, {"branch": 2, "at": "q = (1/7, 1/7, 1/7)", "equivalent_wavevectors": 8, "frequency_cm-1": 31, "speed_km_per_s": 2.6, "lifetime_ps": 32, "percent_of_heat": 2.3}, {"branch": 3, "at": "q = (1/7, 1/7, 1/7)", "equivalent_wavevectors": 8, "frequency_cm-1": 47, "speed_km_per_s": 3.8, "lifetime_ps": 12, "percent_of_heat": 1.9}, {"branch": 1, "at": "q = (1/7, 1/7, 1/7)", "equivalent_wavevectors": 8, "frequency_cm-1": 27, "speed_km_per_s": 2.5, "lifetime_ps": 28, "percent_of_heat": 1.8}], "heat_capacity_weighted_anharmonic_linewidth_percent_of_frequency": 1.1, "cubic_forces_at_classical_thermal_displacements_percent_of_harmonic": 18, "four_phonon_percent_of_heat_carrying_phonons_scattering": 6, "tunnelling_percent_of_conductivity": 5}, "structure": {"cell": {"a": 7.672, "c": 8.476}, "sites": [["Ba", "2a", 0, 0, 0], ["Ba", "2c", 0, 0.5, 0.026], ["Si", "4e", 0.163, 0.5, 0.6036], ["Si", "4e", 0.3374, 0.5, 0.3701], ["As", "8f", 0.2339, 0.2526, 0.755]], "relaxed_in": "r²SCAN+rVV10", "starting_structure": "a guess, made by putting other elements into another crystal's structure, and relaxing or resizing it with learned potentials"}, "ground_state": {"method": "r²SCAN+rVV10", "program": "dft", "energy_above_hull_meV_per_atom": 1, "magnetic_order": "none"}, "notes_on_the_results": {"notes": ["The conductivity would be 6% higher without four-phonon scattering, and unchanged in the relaxation-time approximation.", "Our own correction for the longest sound waves, which phono3py's mesh samples poorly, gives 20% of the conductivity.", "The grains' walls are taken to scatter every phonon. The conductivity in grains includes 0.14 W/(m K) of tunnelling, which was calculated again with the walls' scattering added to the modes' widths. The values by axis within one grain include tunnelling.", "Tunnelling isn't calculated again for the mean values without four-phonon scattering and with one isotope of each element, but is held at 0.14 W/(m K).", "By the fitted force constants, the lowest optical mode at Γ is 54 cm⁻¹, moving the atoms mostly perpendicular to c, with 96% of its kinetic energy on Ba (55% on Ba1 and 41% on Ba2); and the lowest mode of the waves that double the cell, at X, is 47 cm⁻¹, moving the atoms mostly perpendicular to c, with 58% of its kinetic energy on Ba (58% on Ba2), 30% on As and 12% on Si. A mode can be low because its atoms are heavy, so these shares needn't show which atom is held most loosely.", "A separate calculation of its harmonic spectrum, by frozen waves, found no imaginary mode at its own wavevectors.", "The remaining notes are on the crystal's structure and ground state.", "In r²SCAN+rVV10, a gap as narrow as this crystal's is often half the real one, or less."]}, "run_times": {"this_property": ["Drawing of randomly displaced supercells: 2 s on 4 vCPUs (AMD EPYC).", "r²SCAN+rVV10 single point, 74 runs: from 10 s (60 atoms, 4 k-points) to 57 s (60 atoms, 18 k-points) on 16 vCPUs, summing to 26 min.", "r²SCAN DFPT permittivity and Born charges with their ground state (20 atoms, 5×5×5 k-mesh, further k-points of its own for the field's response): 3.7 min on 16 vCPUs (Intel Xeon).", "phono3py and FourPhonon, phonon Boltzmann transport with three-phonon scattering and randomly sampled four-phonon processes, after a fit of force constants to given forces (20 atoms, 343 three-phonon q-points): 2.8 min on 16 vCPUs (AMD EPYC).", "Together these used 8.7 vCPU-hours."]}}